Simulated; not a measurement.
{"property": "nucleation of a metal on a surface: a small cluster, flat against heaped", "metal": "Re", "atoms": 4, "substrate": "α-cristobalite SiO₂(101) with 2.4 OSiMe₃ and 2.4 OH per nm²", "series": ["Re clusters on α-cristobalite SiO₂(101) with 2.4 OSiMe₃ and 2.4 OH per nm², by the number of atoms", "Clusters of 4 atoms on α-cristobalite SiO₂(101) with 2.4 OSiMe₃ and 2.4 OH per nm², by the metal", "Clusters of 4 Re atoms, by the substrate"], "slab": "The slab was cut from the bulk crystal, with two sheets of tetrahedra. Its lowest layers are held at the bulk's places, and their cut bonds are capped with H. Its top was annealed with the learned potential PET-MAD-S 1.6, and r²SCAN+rVV10 then chose among several forms. SiMe₃ took the place of H in half of the silanols. Its cell has 160 atoms. The groups are crowded, and this is one of several ways to place them.", "method": "Plane-wave PAW DFT, with a dipole correction, a 2×2 k-mesh and 0.03 eV of Gaussian smearing, from which the energies are extrapolated to none. r²SCAN+rVV10 (cutoff 570 eV) chose the structures. PBEsol (510 eV) and rev-vdW-DF2 (510 eV) relaxed those again wherever they give a value, with no wider search. All are on r²SCAN+rVV10's lattice. HSE06+D3(BJ) (510 eV) gives single points on r²SCAN+rVV10's structures. In the DFT code each final energy had a search for lower electronic states with collinear spins, which doesn't try every magnetic order. There is no spin–orbit, zero-point or thermal term, and no vibrations were calculated. The free atom is in each method's lowest state, which needn't be the real atom's.", "search": "The learned potentials PET-MAD-S v1.6.0 and PET-OMat-S v1.0.0 (with D3) and a third one relaxed 522 random, grown and altered starts, some of them as deep as the lone adatom, and any that split or came within 4.3 Å of its periodic image was dropped. r²SCAN+rVV10 at 450 eV on a 1×1 k-mesh shifted off Γ began to relax 41 of their low structures, and went on with 16, of which 7 had the full settings. A potential also chose some of the relaxations' steps, but every structure here ends on DFT's own forces (at most 0.06 eV/Å, or 0.08 in the other relaxed methods).", "definitions": "A cluster is heaped if an atom sits on top of others, or stands over 1.2 Å above one and clearly further from the slab, so an upright one counts. Any other is called flat, and can be tilted, puckered or even three-dimensional. Either may be a saddle. One under which a bond of the slab has parted counts apart, as reacted. Reactions, alloying and defects weren't searched for. But for their difference, the energies are of the lower of flat and heaped, and a positive binding is a gain.", "known_errors": "This method missed our own marks against measurements. In r²SCAN+rVV10, dimers' binding on metals had a median error of 47% (0.09 eV; always guessing the measured median gives 34%), too strong in 6 of 14, with the right sign in 10 of 11 changes over 0.1 eV. Lone atoms' binding, nearly all on metals, had a median error of 26% (0.53 eV; always guessing the measured median gives 15%), too strong in 21 of 26, with the right sign in 48 of 62 changes over 0.1 eV. Whether the flat cluster of six is the lower gave the observed wetting in 50 of 59 pairs, and wrongly said 'wets' in 9 and 'does not wet' in 0, while guessing that metals alone are wetted gets 50. No nitride, silica or passivated face was among these. A search of twice the effort from another seed, on 25 random pairs of this sort, ended over 0.1 eV lower for 8 of 129 structures and as much higher for 1 (by at most 1.2 eV, or 11% of that one's binding against free atoms). It found 6 forms that the first hadn't, and missed 3. With a denser mesh (and a metal one layer thicker) or a wider sheet, the binding per atom of 12 clusters of four against free atoms moved by at most 0.09 eV (2%). Heaped less flat moved by at most 0.11 eV (10% of its mean size), but for one case whose new search missed the lowest heap, by 2.0 eV.", "doubts": ["Some of these results are doubtful; see the notes after them."], "note": "Its flat form's atoms differ in height by 0.8 Å, so that form isn't a level layer.", "energies_eV": {"heaped less flat, for the whole cluster (positive if flat is lower)": {"r²SCAN+rVV10": -1.09, "rev-vdW-DF2": -0.84, "HSE06+D3(BJ)": -1.16}, "binding per atom, against lone adatoms": {"r²SCAN+rVV10": 3.17, "PBEsol": 4.19, "rev-vdW-DF2": 3.59, "HSE06+D3(BJ)": 2.56}, "binding of the last atom, against a lone adatom": {"r²SCAN+rVV10": 5.18}, "energy per atom over the bulk metal": {"r²SCAN+rVV10": 4.35, "PBEsol": 4.35, "rev-vdW-DF2": 4.22}, "binding per atom, against free atoms": {"r²SCAN+rVV10": 3.61, "PBEsol": 4.44, "rev-vdW-DF2": 3.86, "HSE06+D3(BJ)": 3.12}, "binding against two clusters, of 2 and 2 atoms": {"r²SCAN+rVV10": 5.39, "PBEsol": 6.0, "rev-vdW-DF2": 4.97, "HSE06+D3(BJ)": 5.01}}, "agreement_on_the_sign": {"heaped less flat, for the whole cluster (positive if flat is lower)": "all 3 methods agree", "binding per atom, against lone adatoms": "all 4 methods agree"}, "changes_of_form": ["In PBEsol the flat cluster became heaped.", "Of the flat structures that r²SCAN+rVV10 followed, 3 became heaped and 7 reacted with the surface. So the one that is given may be barely stable, or a saddle."], "reacted_over_the_lowest_intact_in_r²SCAN+rVV10_eV": -4.94, "structures_in_r²SCAN+rVV10": {"surface_cell_ang": [[12.86, 0.0], [-2.05, 12.69]], "flat": {"shape": "planar", "raised_atoms": 0, "distances_between_neighbours_ang": [2.25, 2.25, 2.29, 2.3, 2.77], "each_atom's_nearest_in_the_slab_ang": ["H 2.58", "H 1.91, C 2.36", "H 1.89, C 2.41", "H 2.10, C 2.64"], "heights_over_the_clean_slab's_highest_atom_but_H_ang": [0.23, -0.01, 0.09, -0.6], "largest_move_of_a_slab_atom_but_H_ang": 2.33, "bader_charge_e": 0.17, "atoms'_Hirshfeld_moments_muB": [0.0, 0.6, 0.8, 0.4], "moment_of_the_cell_muB": 2.0, "highest_filled_and_lowest_empty_level_on_the_mesh_from_the_vacuum_eV": [-3.34, -2.53], "binding_within_the_cluster_lifted_off_and_frozen_eV": 11.71, "binding_of_that_frozen_cluster_to_the_slab_eV": 1.65, "distance_to_its_periodic_image_ang": 9.5, "atoms_from_its_middle_ang": ["Re 0.57 -1.68 0.31", "Re 1.30 0.49 0.06", "Re -1.31 -0.44 0.16", "Re -0.56 1.62 -0.53"], "nearest_slab_atoms_ang": ["H -2.67 -1.32 -0.80", "H 2.73 1.07 -1.08", "H -0.69 3.57 0.26", "H -3.58 -0.32 0.55", "C 3.48 1.33 -0.23", "C -3.57 -1.23 -0.08", "H 3.12 2.00 0.56", "H -1.46 3.71 -1.42", "H 0.93 0.38 -2.46", "H 0.41 -4.14 -0.43", "H 3.91 0.42 0.20", "C -0.92 4.23 -0.62", "H -3.66 -2.12 0.54", "H -0.73 -4.54 0.87", "H -2.08 -3.13 -1.61", "C -0.19 -4.95 0.01"]}, "heaped": {"shape": "three-dimensional", "raised_atoms": 2, "distances_between_neighbours_ang": [2.25, 2.26, 2.26, 2.29, 2.79, 2.82], "each_atom's_nearest_in_the_slab_ang": ["O 2.25, H 2.33, H 2.39, H 2.56", "O 2.33, O 2.37, H 2.38, H 2.62", "H 2.03, H 2.25, C 2.54", "H 3.17, H 3.17, H 3.23, H 3.47, H 3.53"], "heights_over_the_clean_slab's_highest_atom_but_H_ang": [-1.52, -2.45, -0.65, 0.2], "largest_move_of_a_slab_atom_but_H_ang": 1.63, "bader_charge_e": 0.22, "atoms'_Hirshfeld_moments_muB": [0.0, 0.3, 0.3, 1.2], "moment_of_the_cell_muB": 2.0, "highest_filled_and_lowest_empty_level_on_the_mesh_from_the_vacuum_eV": [-2.92, -2.37], "binding_within_the_cluster_lifted_off_and_frozen_eV": 11.95, "binding_of_that_frozen_cluster_to_the_slab_eV": 2.5, "distance_to_its_periodic_image_ang": 10.8, "atoms_from_its_middle_ang": ["Re 1.17 0.86 -0.41", "Re -0.63 -0.13 -1.35", "Re -0.23 -1.43 0.46", "Re -0.30 0.70 1.30"], "nearest_slab_atoms_ang": ["H -1.85 -2.40 1.19", "O 2.29 2.51 -1.44", "H -1.07 -3.43 -0.16", "H 3.25 0.09 -1.10", "O -1.07 -0.48 -3.61", "O -2.13 1.42 -2.32", "H 1.39 -1.31 -1.75", "H 3.13 0.11 0.72", "C -1.84 -3.39 0.63", "H -1.71 2.19 -1.91", "C 3.81 0.20 -0.15", "H -3.25 -1.36 -1.51", "Si -1.85 0.93 -3.86", "H 1.60 3.22 1.63", "H -2.01 3.32 0.81", "H 4.32 1.16 -0.13", "H -1.65 -4.19 1.35", "H -0.35 3.87 0.67", "O 2.20 -1.75 -2.19", "H 3.20 2.50 1.71", "Si 2.27 2.63 -3.09"]}, "reacted": {"shape": "planar", "distances_between_neighbours_ang": [2.28, 2.28, 2.3, 2.3, 3.15, 3.32], "each_atom's_nearest_in_the_slab_ang": ["H 1.65, O 2.41, C 2.59", "H 1.68, C 2.09", "H 1.66, C 2.52", "O 1.91, C 2.09"], "heights_over_the_clean_slab's_highest_atom_but_H_ang": [-1.58, 0.09, -0.08, -1.57], "slab_bonds_parted": {"C–H": 2, "H–O": 1}, "largest_move_of_a_slab_atom_but_H_ang": 2.0, "bader_charge_e": 2.35, "atoms'_Hirshfeld_moments_muB": [0.0, 0.0, 0.0, 0.0], "moment_of_the_cell_muB": 0.0, "highest_filled_and_lowest_empty_level_on_the_mesh_from_the_vacuum_eV": [-3.87, -2.4], "distance_to_its_periodic_image_ang": 10.2, "atoms_from_its_middle_ang": ["Re -0.73 1.27 -0.79", "Re -1.30 -0.22 0.87", "Re 0.69 -1.34 0.70", "Re 1.34 0.29 -0.78"], "nearest_slab_atoms_ang": ["H -1.31 0.14 -1.84", "H 1.44 -0.72 2.05", "H -1.18 0.65 2.30", "O 1.99 -0.32 -2.47", "H -0.79 2.73 0.53", "C 2.45 1.77 0.18", "C -3.00 -1.39 0.61", "H 1.03 -2.52 -0.99", "H -0.46 -3.03 0.03", "O -1.68 2.80 -2.39", "H -3.02 -1.77 1.66", "C 0.21 -3.28 -0.83", "H -3.77 -0.60 0.54", "C -0.06 3.55 0.23", "H 3.48 1.61 -0.16", "H 2.44 1.69 1.27", "H -1.90 3.71 -2.13", "H -0.59 4.31 -0.34", "Si 1.73 3.37 -0.38", "H -0.41 -3.17 -1.72"]}}, "states_in_HSE06+D3(BJ)": {"flat": {"moment_of_the_cell_muB": 2.0, "highest_filled_and_lowest_empty_level_on_the_mesh_from_the_vacuum_eV": [-3.5, -2.14]}, "heaped": {"moment_of_the_cell_muB": 2.0, "highest_filled_and_lowest_empty_level_on_the_mesh_from_the_vacuum_eV": [-3.13, -2.04]}, "clean slab": {"band_edges_from_the_vacuum_on_a_2x2_mesh_through_Gamma_eV": [-7.51, -0.78]}, "D3's_part_of_heaped_less_flat_which_can_jump_with_coordination_eV": -0.39}, "lone_adatom": {"binding_against_the_free_atom_eV": {"r²SCAN+rVV10": 0.44, "PBEsol": 0.25, "rev-vdW-DF2": 0.27, "HSE06+D3(BJ)": 0.57}, "in_r²SCAN+rVV10": {"each_atom's_nearest_in_the_slab_ang": ["H 2.52, O 2.79, H 2.88, O 3.06"], "heights_over_the_clean_slab's_highest_atom_but_H_ang": [-1.72], "largest_move_of_a_slab_atom_but_H_ang": 0.15, "bader_charge_e": 0.16, "atoms'_Hirshfeld_moments_muB": [4.8], "moment_of_the_cell_muB": 5.0, "highest_filled_and_lowest_empty_level_on_the_mesh_from_the_vacuum_eV": [-4.05, -2.2]}}, "free_atom's_unpaired_electrons": {"r²SCAN+rVV10": 5.0, "PBEsol": 5.0, "rev-vdW-DF2": 5.0, "HSE06+D3(BJ)": 5.0}, "bulk_metal_cohesive_energy_eV": {"r²SCAN+rVV10": 7.96, "PBEsol": 8.79, "rev-vdW-DF2": 8.08}, "clean_slab_in_r²SCAN+rVV10": {"band_edges_from_the_vacuum_on_a_2x2_mesh_through_Gamma_eV": [-6.86, -0.93]}, "other_runs": "Those of the lone adatom, the clean slab and the other references are in this pair's record of two atoms, and each smaller cluster's in its own.", "notes_on_the_results": {"doubts": ["The lone adatom lies 1.7 Å below the slab's highest atom but H, and so in the surface or a hollow of it.", "Under the flat cluster of 3, a slab atom over 4.5 Å away moved by 0.9 Å, so its energy may include a change of the surface itself.", "An atom of the flat cluster of 3 lies 1.4 Å below the slab's highest atom but H, and so in the surface or a hollow of it.", "Under the heaped cluster of 3, a slab atom over 4.5 Å away moved by 0.7 Å, so its energy may include a change of the surface itself.", "An atom of the heaped cluster of 3 lies 1.7 Å below the slab's highest atom but H, and so in the surface or a hollow of it.", "Under the flat cluster, a slab atom over 4.5 Å away moved by 2.3 Å, so its energy may include a change of the surface itself.", "Under the heaped cluster, a slab atom over 4.5 Å away moved by 1.2 Å, so its energy may include a change of the surface itself.", "An atom of the heaped cluster lies 2.5 Å below the slab's highest atom but H, and so in the surface or a hollow of it.", "The flat cluster rests on top of the surface's caps, 1.9 Å higher than the foot of the heaped one, which reaches between them, so heaped less flat isn't a preference of shape. Starts at the lone adatom's depth left no lower intact flat one, though a flat one between them may have been missed.", "With 1, 2, 3 and 4 Re a reacted structure lies lower in r²SCAN+rVV10, so the intact ones that the energies use are only metastable.", "The program questioned the state or energy of the flat cluster in HSE06+D3(BJ) (misaligned_moment)."]}, "run_times": ["relaxations with a learned potential, and not DFT, 5 runs (164 atoms): 1 to 42 s each on one shared H100.", "search for a cluster's structures on the learned potential PET-MAD-S v1.6.0 (164 atoms): 1,528 s on 8 vCPUs (AMD EPYC).", "search for a cluster's structures on the learned potential PET-OMat-S v1.0.0 (164 atoms): 1,135 s on 8 vCPUs (Intel Xeon).", "r²SCAN+rVV10 points of a first look at a cluster, in the DFT code, 5 runs (164 atoms): 22 to 34 s each on one H100.", "r²SCAN+rVV10 points of a first look at a cluster (first steps chosen on PET-MAD-S v1.6.0, corrected to them), in the DFT code, 16 runs (164 atoms): 31 to 72 s each on one H100.", "r²SCAN+rVV10 points of a first look at a cluster (first steps chosen on PET-OMat-S v1.0.0, corrected to them), in the DFT code, 20 runs (164 atoms): 28 to 49 s each on one H100.", "r²SCAN+rVV10 points that relax a cluster (first steps chosen on PET-MAD-S v1.6.0, corrected to them), in the DFT code, 9 runs (164 atoms): 32 to 101 s each on one H100.", "r²SCAN+rVV10 points that relax a cluster (first steps chosen on PET-OMat-S v1.0.0, corrected to them), in the DFT code, 5 runs (164 atoms): 39 to 153 s each on one H100.", "r²SCAN+rVV10 points that relax a cluster, in the DFT code, 2 runs (164 atoms): 15 to 20 s each on one H100.", "r²SCAN+rVV10 points that relax a cluster, with the search for lower states, in the DFT code, 3 runs (164 atoms): 31 to 113 s each on one H100.", "r²SCAN+rVV10 points that relax a cluster, with the search for lower states (first steps chosen on PET-MAD-S v1.6.0, corrected to them), in the DFT code, 2 runs (164 atoms): 49 to 109 s each on one H100.", "r²SCAN+rVV10 points that relax a cluster, with the search for lower states (first steps chosen on PET-OMat-S v1.0.0, corrected to them), in the DFT code, 3 runs (164 atoms): 38 to 83 s each on one H100.", "search for a cluster's structures at the lone adatom's depth, on the learned potential PET-MAD-S v1.6.0, 3 runs (164 atoms): 570 to 749 s each on 16 vCPUs (AMD EPYC).", "search for a cluster's structures at the lone adatom's depth, on the learned potential PET-OMat-S v1.0.0, 3 runs (164 atoms): 321 to 486 s each on 16 vCPUs (AMD EPYC, Intel Xeon).", "PBEsol points that relax a cluster, with the search for lower states (first steps chosen on PET-OMat-S v1.0.0, corrected to them), in the DFT code (164 atoms): 87 s on one H100.", "rev-vdW-DF2 points that relax a cluster, with the search for lower states (first steps chosen on PET-OMat-S v1.0.0, corrected to them), in the DFT code (164 atoms): 49 s on one H100.", "HSE06+D3(BJ) single point of a cluster on its slab, with the search for lower states, in the DFT code, 2 runs (164 atoms): 75 to 368 s each on one H100.", "r²SCAN+rVV10 single points of a cluster lifted off its slab, with the search for lower states, in the DFT code, 2 runs (4 atoms): 18 to 26 s each on one H100.", "PBEsol points that relax a cluster, with the search for lower states (first steps chosen on PET-MAD-S v1.6.0, corrected to them), in the DFT code (164 atoms): 75 s on one H100.", "rev-vdW-DF2 points that relax a cluster, with the search for lower states (first steps chosen on PET-MAD-S v1.6.0, corrected to them), in the DFT code (164 atoms): 68 s on one H100."]}